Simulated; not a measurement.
{"series": "Adsorption of CO on H-ended Si", "what_changes": "the face", "about": "These values are gathered from the members' own records, and the series may have further members that aren't given here. A pair of members is compared in the methods that have both. The methods disagree on it if two put it in opposite orders, each by more than any stated margin, and it's otherwise too close to tell if one is within that margin. Signs are counted likewise. A percentage is null where the mean size is within the margin. Agreement between methods doesn't show that they're right.", "quantities": [{"quantity": "adsorption energy, in eV", "methods_and_checks": ["Plane-wave PAW DFT, with one adsorbate in a periodic slab's cell. A learned potential proposed the poses, r²SCAN+rVV10 relaxed the best, and the other functionals took its lowest structure, which they relaxed again on metals and left as it was elsewhere, so another form may be lower in them. Each value is for the lowest structure found in which the adsorbate stays whole, counted from the clean slab and the free adsorbate, and is negative for binding. A member that reacted in every start, or in effect in its lowest structure, is missing. Reactions weren't searched for and no barrier was calculated, so a member with no remark on a lower product may be only metastable too. Members can also differ in their cell, as each one's coverage shows, and unlike surfaces in their slab's thickness and in how fully they're ended."], "members": [{"member": "Si(100)-(2×1), with one H on each dimer atom", "note": "0.8 per nm²; no bond to the surface; the search also met a lower product of a reaction, at -0.31 eV in r²SCAN+rVV10; its class is unchecked against measurements", "r²SCAN+rVV10": -0.15, "rev-vdW-DF2": -0.14, "RPBE-D3": -0.12, "HSE06-D3": -0.2, "ωB97M-V": -0.19}, {"member": "Si(110), with one H on each top Si atom", "note": "0.8 per nm²; no bond to the surface; its class is unchecked against measurements", "r²SCAN+rVV10": -0.09, "rev-vdW-DF2": -0.09, "RPBE-D3": -0.1, "HSE06-D3": -0.12, "ωB97M-V": -0.11}, {"member": "Si(111), with one H on each top Si atom", "note": "0.9 per nm²; no bond to the surface; its class is unchecked against measurements", "r²SCAN+rVV10": -0.07, "rev-vdW-DF2": -0.08, "RPBE-D3": -0.1, "HSE06-D3": -0.11, "ωB97M-V": -0.08}], "agreement": {"margin": 0.05, "all methods": {"on_each_member's_sign": {"agree": 3, "disagree": 0}, "on_each_pair's_order": {"agree": 0, "disagree": 0, "too_close_to_tell": 3}}, "rev-vdW-DF2 against r²SCAN+rVV10": {"on_each_member's_sign": {"agree": 3, "disagree": 0}, "on_each_pair's_order": {"agree": 1, "disagree": 0, "too_close_to_tell": 2}, "mean_difference": 0.0, "mean_absolute_difference_as_percent_of_the_mean_size": 6.5, "mean_absolute_difference_in_changes_between_members_as_percent_of_their_mean_size": 25.0}, "RPBE-D3 against r²SCAN+rVV10": {"on_each_member's_sign": {"agree": 3, "disagree": 0}, "on_each_pair's_order": {"agree": 0, "disagree": 0, "too_close_to_tell": 3}, "mean_difference": -0.00333, "mean_absolute_difference_as_percent_of_the_mean_size": 22.6, "mean_absolute_difference_in_changes_between_members_as_percent_of_their_mean_size": 75.0}, "HSE06-D3 against r²SCAN+rVV10": {"on_each_member's_sign": {"agree": 3, "disagree": 0}, "on_each_pair's_order": {"agree": 2, "disagree": 0, "too_close_to_tell": 1}, "mean_difference": -0.04, "mean_absolute_difference_as_percent_of_the_mean_size": 38.7, "mean_absolute_difference_in_changes_between_members_as_percent_of_their_mean_size": 25.0}, "ωB97M-V against r²SCAN+rVV10": {"on_each_member's_sign": {"agree": 3, "disagree": 0}, "on_each_pair's_order": {"agree": 2, "disagree": 0, "too_close_to_tell": 1}, "mean_difference": -0.0233, "mean_absolute_difference_as_percent_of_the_mean_size": 22.6, "mean_absolute_difference_in_changes_between_members_as_percent_of_their_mean_size": 37.5}}}]}